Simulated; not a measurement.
{"reaction": "Ni(CH2CHCH2)Cp + Zn(C2H5)2 → Ni(C2H5)Cp + Zn(CH2CHCH2)(C2H5)", "what": "Exchange of ligands in the gas: CH2CHCH2 on Ni changes places with C2H5 on the Zn of Zn(C2H5)2.", "abbreviations": {"Cp": "cyclopentadienyl, C5H5", "CH2CHCH2": "allyl"}, "about": "One reaction of two uncharged molecules in the gas. The first is a precursor for atomic layer or chemical vapour deposition, a fragment of one or the product of its earlier exchanges, and the other a co-reactant, etchant, by-product or radical that it may meet. Such reactions run where doses overlap, and are only analogues of those on a surface. The reaction was listed by rule, so the same pair may react faster in another way, and its molecules may never have been made. Each is taken as a monomer, though some, such as BH3 and many of Al's, dimerise. Formulas show which atoms are joined, and no multiple bonds.", "method": {"program": "PySCF 2.15.1, in Gaussian basis sets with density fitting. Elements beyond Kr have scalar-relativistic core potentials, and lighter ones no relativity.", "search": "The learned potential OrbMol-v2 searched each molecule's shapes, conformers and spins. It sought the path from random guesses with the bonds half made, and by drawing the free molecules together, and followed each saddle down on both sides. Isomers of one complex are taken to interconvert freely.", "structures": "The lowest few forms of each molecule and the lowest path's saddles were relaxed in ωB97X-D3(BJ), in def2-TZVP with def2-SVP on C and H. So were that path's intermediates, and the reactants' complex and the deepest one where the potential binds them by over 34 kJ/mol, in one whole spin. That functional also gave the harmonic vibrations (by finite differences), the dipoles, the Mayer bond orders and the Hirshfeld charges, whose free atoms are spherical, spin-restricted Hartree–Fock ones.", "energies": "Single points on those structures in def2-TZVPD, with no counterpoise correction. ωB97M-V is the main method, and each molecule has the spin that is lowest in it. Open shells are unrestricted, and so is a singlet saddle, pair's complex or molecule with a partly filled d shell, where ωB97X-D3(BJ) finds that lower. Those states were tested for stability only in that functional, from which the others start. The d⁰ molecules of Cr, Ru and Os were tested too, unless a doubt says otherwise, but are taken as open shells only where all four functionals prefer that by 8 kJ/mol or more, since exact exchange favours it. Other singlet molecules are restricted and untested. r²SCAN has no exact exchange, and usually puts barriers too low. Spin–orbit coupling is left out, but for the levels of free O, OH and halogen atoms, which are from separate first-order PBE0 runs in our DFT code.", "CCSD(T)": "On restricted Hartree–Fock orbitals with a frozen core, in def2-TZVPP, plus MP2's change on going to def2-QZVPP. It isn't extrapolated to a complete basis. Transition metals' outer s and p shells, and the d shells of Ga to Br and In to I, are correlated in these valence bases with no counterpoise correction, which overbinds their saddles and complexes (by up to 26 kJ/mol, or 39%, in a few tests in MP2).", "thermal_terms": "Ideal gases at 1 bar, of rigid rotors with unscaled harmonic vibrations, each in one conformer. The entropy of modes under about 100 cm⁻¹ is damped by Grimme's formula. All the methods share these terms.", "rates": "Transition-state theory from the free reactants over each saddle, with Eckart's tunnelling. That is in series with their meeting, as hard spheres 5 Å across, and with the products' parting, by detailed balance with such a meeting (or for a single product, with its falling apart at kT/h). They're forward rates, in the limit of high pressure, with any complex in a steady state. An error of 10 kJ/mol changes one eightfold at 300 °C. The shared entropies' error can be tenfold too, and isn't in the spread."}, "known_errors": ["Against measurements on small molecules, ωB97M-V missed three of our five marks. Its reaction enthalpies are off by 7 kJ/mol on average (8%) in 27 cases with no transition metal, which passed, and by 20 (24%) in 14 with one, which missed. Its 16 rates of abstraction are off threefold on average, which passed. Its 12 other rates are off twentyfold, and their changes between like cases by 106%, which missed. The worst are its only two of transition metals: Ti(NMe2)4 with NH3 is ten million times too slow, for no known reason, and Fe(CO)4 with H2, which changes spin, 20,000 times too fast. Its 20 activation energies are off by 7 kJ/mol (42%), which missed. In that order CCSD(T), which lacks that Ti case, is off by 6%, 16%, elevenfold, eightfold and 21%. Four more cases have no calculated rate. Nearly all the rates are of silanes and germanes, and none is of Mo, W, Ru, Rh or Ir, nor of an exchange between centres, a silylation, an addition to an oxo or a transfer of O.", "DFT refines only the potential's lowest saddle for a stage, unless that fails. "], "molecules": {"Ni(CH2CHCH2)Cp": {"spin": "singlet", "reacting_bonds": ["Ni–C 1.94 Å, order 0.55; summed over that group's 3 donor atoms, 1.96"], "charges_e": ["Ni +0.10"], "dipole_D": 0.98, "symmetry_number": 1}, "Zn(C2H5)2": {"spin": "singlet", "reacting_bonds": ["Zn–C 1.96 Å, order 0.97"], "charges_e": ["Zn +0.48"], "dipole_D": 0.13, "symmetry_number": 2}, "Ni(C2H5)Cp": {"spin": "singlet", "other_spins_over_it_kJ_mol": {"triplet": {"ωB97M-V": 7.3, "PW6B95-D3(BJ)": 7.5, "PBE0-D3(BJ)": 1.4, "r²SCAN-D4": 31.5}}, "reacting_bonds": ["Ni–C 1.87 Å, order 0.89"], "charges_e": ["Ni +0.09"], "dipole_D": 1.87, "symmetry_number": 1}, "Zn(CH2CHCH2)(C2H5)": {"spin": "singlet", "reacting_bonds": ["Zn–C 1.96 Å, order 0.91; summed over that group's 3 donor atoms, 1.02"], "charges_e": ["Zn +0.49"], "dipole_D": 0.84, "symmetry_number": 1}}, "reaction_enthalpy_at_298_K_kJ_mol": {"ωB97M-V": 93.7, "PW6B95-D3(BJ)": 94.4, "PBE0-D3(BJ)": 97.0, "r²SCAN-D4": 108.8, "CCSD(T)": 103.2, "range": "15.1 kJ/mol, 15% of their mean size", "signs": "agree"}, "of_which_zero_point_kJ_mol": -5.2, "reaction_entropy_at_298_K_J_mol_K": 16.1, "ωB97M-V_reaction_free_energy_at_1_bar_kJ_mol": {"100 °C": 87.9, "200 °C": 86.6, "300 °C": 85.4, "400 °C": 84.2}, "doubts": ["Some of these results are doubtful; see the notes after them."], "notes_on_the_results": {"doubts": ["CCSD(T) is unsure for Ni(CH2CHCH2)Cp, whose T1 diagnostic is 0.048.", "CCSD(T) is unsure for Ni(C2H5)Cp, whose T1 diagnostic is 0.047."]}, "run_times": ["search over shapes, conformers and spins, with the learned potential OrbMol-v2, 4 runs (15 to 19 atoms): 30 to 191 s each on 4 vCPUs (AMD EPYC, Intel Xeon).", "ωB97X-D3(BJ) relaxations and vibrations, and single points in four functionals, in PySCF, 4 runs (15 to 19 atoms): 303 to 1,673 s each on 8 vCPUs (AMD EPYC, Intel Xeon).", "search for a reaction's path, with the learned potential OrbMol-v2, 2 runs (34 atoms): 2,662 to 2,927 s each on 16 vCPUs (AMD EPYC).", "ωB97X-D3(BJ) saddle search and vibrations, and single points in four functionals, in PySCF, 2 runs (34 atoms): 10,347 to 10,498 s each on 16 vCPUs (Intel Xeon).", "ωB97X-D3(BJ) relaxation of a complex, its vibrations, and single points in four functionals, in PySCF, 2 runs (34 atoms): 5,453 to 10,538 s each on 16 vCPUs (AMD EPYC).", "CCSD(T) in a triple-zeta basis, and MP2 in that and a quadruple-zeta one, in PySCF, 2 runs (18 to 19 atoms): 6,221 to 6,329 s each on 32 vCPUs (AMD EPYC, Intel Xeon).", "CCSD(T) in a triple-zeta basis, and MP2 in that and a quadruple-zeta one, in PySCF, 2 runs (15 to 16 atoms): 1,568 to 1,800 s each on 16 vCPUs (AMD EPYC)."]}